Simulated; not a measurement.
{"material": "I4₁md TaAs(001) on I-42m Ag₂ZnSnS₄(001)", "family": "metals on semiconductors and insulators", "design": {"substrate": "Ag2ZnSnS4", "film": "TaAs", "fit": 1}, "method": "One abrupt interface between two stoichiometric slabs in vacuum, at 0 K, with the film strained to the substrate. The bulk runs that line the slabs up are on that build too, but HSE06's edges are from an earlier one, and keep the places that they have there against the middle of r²SCAN+rVV10's gap. Indices are on the axes of each space group's standard setting. Each crystal was relaxed beforehand in r²SCAN+rVV10 in VASP. The learned potential PET-MAD ranked its faces and endings, and with D3 chose the arrangement, and but for magnetic metals and some other magnets set the film's thinning and inner displacements and each slab's far face, which DFT holds as they are. On earlier builds of our DFT code (PAW, 480 eV, dipole correction), r²SCAN+rVV10 first relaxed up to 6 Å on each side of the interface, and the same atoms of each slab alone, for up to three pairs of endings. The reported pair is the one that then had the highest work of separation less the cost of its two cuts, which is the potential's less what the bare slabs gain in DFT. The (001) of TaAs is cut with its metal outermost. Wherever its bare slab's outer plane isn't yet wholly of As, the method starts that slab again with its outer bilayer slid and turned over, so that each Ta lies over an atom of As in the next bilayer, and each As over one of Ta. The film is then joined to the substrate again. PET-MAD, with D3, tries 48 placings of the two relaxed slabs as rigid bodies, though not with the film mirrored, which would differ here, and r²SCAN+rVV10 relaxes the best. That cell ends 0.38 J/m² above the first, so the first is reported. In the reported joined cell, TaAs's outer plane is still wholly of Ta. The other bare slab is the search's own, and may not be its lowest. Band edges are those of the unstrained bulk crystals in HSE06, plus any spin–orbit shift, lined up by the atoms' potentials in each slab's middle, and followed to the interface along any field there. The spin–orbit shifts of Ag₂ZnSnS₄ are from r²SCAN in VASP.", "check_against_measurements": {"summary": "The barriers were compared with published measurements on 249 pairs, whatever face was measured and with a pair's two barriers related by its measured gap, and were 0.45 eV off for electrons and 0.53 for holes (root mean square), with the largest misses on wide gaps. Their differences between two substrates under one metal beat predicting none, though for electrons only narrowly without the gaps of over 5 eV, but those between two metals on one substrate didn't: they were 0.44 eV off against 0.38, though 70% of those measured at 0.2 eV or more had the right sign. The works were compared with those of 62 pairs, mostly from liquid drops on ceramics or glass and then raised by 28% (the median by which the solid metals' calculated surface energies exceed their liquids' measured surface tensions), and were 0.76 J/m² too high on average, most of all on nitrides, SiC and diamond, and their differences were worse than predicting none (1.04 against 0.54 J/m²). The dipole is unchecked. Where two metals' barriers were calculated to differ by 0.65 eV or more, the measured difference was typically a third of that, so a ranking of metals is the calculation's, and may not hold in real contacts. The 25 electron barriers that were calculated at 0.6 eV or less, with 1.5 eV or more for holes, were 0.5 eV too low on average. About a fifth of the library was added after this comparison: most of its magnets, ordered alloys and semimetals, every crystal of over 24 atoms, and those with Pr, Nd or a noble gas. Eleven electron barriers with those metals, seven of them Cr's, were then 0.77 eV off, or 0.43 without Cr on BN, which was 2.2 eV too low. Three more were stopped unfinished.", "properties": {"electron barrier": {"bar": "missed, with an error in a change of substrate of 0.63 eV, against a bar of 0.40 and 1.31 for predicting no change", "least_change_taken_as_resolved": "0.65 eV"}, "hole barrier": {"bar": "missed, with an error in a change of substrate of 0.80 eV, against a bar of 0.40 and 1.71 for predicting no change", "least_change_taken_as_resolved": "0.8 eV"}}, "failed": {"a barrier's change between two metals on one substrate": "an error of 0.44 eV, against a bar of 0.40 and 0.38 for predicting no change", "work of separation": "an error in a change of 1.04 J/m², against a bar of 0.45 and 0.54 for predicting no change"}}, "known_limit": "Against measurements of liquid metals on crystals with a gap, this method's works of separation did worse than predicting no change. They are those of ideal, clean faces, and can be many times the measured ones, above all on diamond, SiC and nitrides. Our DFT code often warns that a k-mesh, which is shifted off Γ, lacks the crystal's symmetry. For 107 bulk crystals with that warning, the HSE06 gaps were within 0.1 eV of VASP's. Its effect on the slabs is untested.", "warnings": ["Nothing tests how far the two crystals would react in time, or whether this interface could be grown. Other faces, endings or oxygen contents can give very different values."], "caution": "Some of these results are doubtful; see the notes after them.", "substrate": {"formula": "Ag2ZnSnS4", "space_group": "I-42m", "lattice_lengths_A": [5.451, 5.451, 12.152], "face": "(001)", "cells_in_the_ending": 1, "outer_planes_before_relaxing": "Ag, S₂ at 1.6 Å (the cut goes through a plane of Ag₂, and leaves it partly filled, with Ag)", "on_the_relaxed_bare_face": "each element's outermost atom lies at a depth of 0.0 Å for Ag, 0.4 Å for S, 1.8 Å for Zn and 1.9 Å for Sn", "hse06_gap_eV": 1.32, "r2scan_rvv10_gap_without_spin_orbit_coupling_eV": 0.65, "spin_orbit_coupling_included": true, "bare_ionisation_energy_eV": 5.62, "bare_electron_affinity_eV": 4.29}, "film": {"formula": "TaAs", "space_group": "I4_1md", "lattice_lengths_A": [3.437, 3.437, 11.67], "face": "(001)", "cells_in_the_ending": 1, "outer_planes_before_relaxing": "Ta, As at 1.0 Å, Ta at 2.9 Å", "on_the_relaxed_bare_face": "each element's outermost atom lies at a depth of 0.0 Å for As and 1.1 Å for Ta", "note": "The lattice lengths are the unstrained crystal's, and the bare levels the strained film's.", "bare_work_function_eV": 4.36}, "fit": "5 cells of TaAs(001) on 2 of Ag₂ZnSnS₄(001), with [120] along [110], in 59.4 Å² and 104 atoms; the film is strained by +0.3% and +0.3% in the plane and −0.1% along its normal", "values": {"electron_barrier_eV": null, "hole_barrier_eV": null, "work_of_separation_J_per_m2": null, "shortest_distance_across_A": null, "interface_dipole_eV": null}, "standard_errors": {"electron_barrier_eV": null, "hole_barrier_eV": null, "interface_dipole_eV": null}, "definitions": {"electron_barrier_eV": "The substrate's conduction edge less the Fermi level.", "hole_barrier_eV": "The Fermi level less the substrate's valence edge.", "work_of_separation_J_per_m2": "The energy to part the interface into two relaxed slabs, with the film still strained.", "shortest_distance_across_A": "The shortest distance between an atom of the substrate and one of the film.", "interface_dipole_eV": "How far joining raises the film's levels against the substrate's, from where a common vacuum level puts them.", "standard_errors": "Rough allowances for tied endings, a field in a slab, charge in r²SCAN's bands or a semimetal's gap on the k-mesh. They aren't statistical, and leave out the method's own error."}, "search": ["Ag₂ZnSnS₄ ends, before relaxing and in one cell of its face, in Ag, S₂ at 1.6 Å (the cut goes through a plane of Ag₂, and leaves it partly filled, with Ag)", "TaAs ends, before relaxing and in one cell of its face, in Ta, As at 1.0 Å, Ta at 2.9 Å"], "other_endings": [], "bonding": null, "structure": {"cell_A": [[5.451, 5.451, 0.0], [-5.451, 5.451, 0.0], [0.0, 0.0, 48.0]], "symbols": "Ag S S Zn Sn S S Ag Ag S S Zn Sn S S Ag Ag S S Zn Sn S S Ag Ag S S Zn Sn S S Ag Ag S S Zn Sn S S Ag Ag S S Zn Sn S S Ag Ag S S Zn Sn S S Ag Ag S S Zn Sn S S Ag As Ta As Ta As Ta As Ta As Ta As Ta As Ta As Ta As Ta As Ta As Ta As Ta As Ta As Ta As Ta As Ta As Ta As Ta As Ta As Ta", "substrate_atoms": 64, "positions_from_the_learned_potential_A": [[-2.73, 5.46, 7.23], [1.13, 1.62, 7.64], [-1.14, 9.29, 7.64], [2.72, 2.73, 9.03], [-0.0, 0.0, 9.09], [-1.43, 6.85, 10.48], [1.42, 4.07, 10.48], [0.0, 2.73, 12.12], [-2.73, 5.45, 12.12], [4.12, 4.12, 13.76], [1.33, 1.33, 13.76], [0.0, 0.0, 15.16], [2.73, 2.73, 15.16], [1.33, 4.12, 16.56], [-1.33, 6.78, 16.56], [-2.73, 5.45, 18.2], [0.0, 2.73, 18.2], [1.4, 1.4, 19.84], [4.05, 4.05, 19.84], [2.73, 2.73, 21.23], [0.0, 0.0, 21.23], [-1.4, 6.85, 22.63], [1.4, 4.05, 22.63], [0.0, 2.73, 24.27], [-2.73, 5.45, 24.27], [-1.51, 9.14, 25.98], [-4.44, 6.42, 25.91], [4.89, 5.42, 27.2], [1.8, 3.01, 27.11], [0.8, 5.92, 29.3], [-2.54, 7.22, 29.18], [-0.31, 8.23, 28.46], [2.72, 5.46, 7.23], [1.13, 7.08, 7.64], [-1.14, 3.84, 7.64], [-2.73, 2.73, 9.03], [-0.0, 5.45, 9.09], [4.03, 6.85, 10.48], [-4.03, 4.07, 10.48], [0.0, 8.18, 12.12], [2.73, 5.45, 12.12], [-1.33, 4.12, 13.76], [1.33, 6.78, 13.76], [0.0, 5.45, 15.16], [-2.73, 2.73, 15.16], [-4.12, 4.12, 16.56], [-1.33, 1.33, 16.56], [2.73, 5.45, 18.2], [0.0, 8.18, 18.2], [1.4, 6.85, 19.84], [-1.4, 4.05, 19.84], [-2.73, 2.73, 21.23], [0.0, 5.45, 21.23], [-1.4, 1.4, 22.63], [-4.05, 4.05, 22.63], [0.0, 8.18, 24.27], [2.73, 5.45, 24.27], [-1.18, 4.45, 25.91], [1.63, 7.1, 25.86], [0.38, 5.62, 27.06], [-2.08, 2.67, 27.41], [-3.58, 3.91, 29.14], [3.95, 5.22, 29.3], [-0.0, 2.71, 29.13], [-0.34, 8.28, 40.77], [0.75, 6.1, 39.81], [-1.98, 8.83, 37.81], [-0.89, 6.65, 36.83], [-2.52, 7.2, 34.88], [-1.43, 5.03, 33.92], [-0.91, 6.69, 31.98], [0.2, 4.52, 31.19], [2.93, 7.19, 40.77], [4.02, 5.01, 39.81], [1.29, 7.74, 37.81], [2.38, 5.56, 36.83], [0.75, 6.11, 34.89], [1.84, 3.93, 33.95], [2.37, 5.57, 32.04], [-1.98, 8.87, 31.02], [-1.43, 5.01, 40.77], [-0.34, 2.83, 39.81], [-3.07, 5.56, 37.81], [-1.98, 3.38, 36.83], [-3.61, 3.93, 34.88], [2.93, 7.2, 33.94], [-2.0, 3.38, 31.96], [-0.9, 1.17, 31.2], [1.84, 3.92, 40.77], [-2.52, 7.19, 39.81], [0.2, 4.47, 37.81], [1.29, 2.29, 36.83], [-0.34, 2.84, 34.88], [-4.7, 6.1, 33.92], [1.31, 2.29, 31.99], [-3.07, 5.57, 30.97], [-4.71, 6.1, 40.77], [-3.61, 3.92, 39.81], [-0.89, 1.2, 37.81], [0.2, 9.92, 36.83], [4.03, 5.01, 34.89], [-0.34, 8.29, 33.93], [0.23, 9.89, 31.98], [1.3, 7.72, 31.01]], "relaxed_positions_A": [[-2.73, 5.46, 7.23], [1.13, 1.62, 7.64], [-1.14, 9.29, 7.64], [2.72, 2.73, 9.03], [-0.0, 0.0, 9.09], [-1.43, 6.85, 10.48], [1.42, 4.07, 10.48], [0.0, 2.73, 12.12], [-2.73, 5.45, 12.12], [4.12, 4.12, 13.76], [1.33, 1.33, 13.76], [0.0, 0.0, 15.16], [2.73, 2.73, 15.16], [1.33, 4.12, 16.56], [-1.33, 6.78, 16.56], [-2.73, 5.45, 18.2], [0.0, 2.73, 18.2], [1.4, 1.4, 19.84], [4.05, 4.05, 19.84], [2.73, 2.73, 21.23], [0.0, 0.0, 21.23], [-1.4, 6.85, 22.63], [1.4, 4.05, 22.63], [0.0, 2.73, 24.27], [-2.73, 5.45, 24.27], [-1.44, 9.22, 25.99], [-4.34, 6.49, 25.89], [4.83, 5.62, 27.13], [1.86, 3.12, 27.04], [0.76, 5.9, 29.3], [-2.54, 7.23, 29.18], [-0.32, 8.3, 28.49], [2.72, 5.46, 7.23], [1.13, 7.08, 7.64], [-1.14, 3.84, 7.64], [-2.73, 2.73, 9.03], [-0.0, 5.45, 9.09], [4.03, 6.85, 10.48], [-4.03, 4.07, 10.48], [0.0, 8.18, 12.12], [2.73, 5.45, 12.12], [-1.33, 4.12, 13.76], [1.33, 6.78, 13.76], [0.0, 5.45, 15.16], [-2.73, 2.73, 15.16], [-4.12, 4.12, 16.56], [-1.33, 1.33, 16.56], [2.73, 5.45, 18.2], [0.0, 8.18, 18.2], [1.4, 6.85, 19.84], [-1.4, 4.05, 19.84], [-2.73, 2.73, 21.23], [0.0, 5.45, 21.23], [-1.4, 1.4, 22.63], [-4.05, 4.05, 22.63], [0.0, 8.18, 24.27], [2.73, 5.45, 24.27], [-1.2, 4.42, 25.91], [1.58, 7.1, 25.87], [0.38, 5.58, 27.05], [-2.04, 2.59, 27.39], [-3.53, 3.84, 29.12], [3.96, 5.22, 29.31], [0.11, 2.65, 29.11], [-0.34, 8.27, 40.85], [0.75, 6.09, 39.89], [-1.98, 8.82, 37.89], [-0.88, 6.64, 36.91], [-2.52, 7.18, 34.96], [-1.44, 5.0, 33.99], [-0.92, 6.67, 32.05], [0.16, 4.5, 31.18], [2.93, 7.18, 40.85], [4.02, 5.0, 39.89], [1.3, 7.73, 37.89], [2.39, 5.55, 36.91], [0.74, 6.09, 34.96], [1.84, 3.91, 34.0], [2.37, 5.54, 32.08], [-1.95, 8.85, 31.03], [-1.43, 5.0, 40.85], [-0.34, 2.82, 39.89], [-3.07, 5.55, 37.89], [-1.98, 3.37, 36.91], [-3.61, 3.91, 34.96], [2.93, 7.19, 34.0], [-2.0, 3.35, 32.01], [-0.87, 1.14, 31.2], [1.84, 3.91, 40.85], [-2.52, 7.18, 39.89], [0.2, 4.46, 37.89], [1.3, 2.28, 36.91], [-0.34, 2.82, 34.96], [-4.69, 6.09, 33.99], [1.31, 2.29, 32.03], [-3.05, 5.54, 30.99], [-4.7, 6.09, 40.85], [-3.61, 3.91, 39.89], [-0.89, 1.19, 37.89], [0.21, 9.91, 36.91], [4.02, 5.0, 34.96], [-0.34, 8.27, 33.99], [0.25, 9.88, 32.04], [1.27, 7.7, 31.0]], "largest_force_eV_per_A": 0.074}, "notes_on_the_results": {"warnings": ["Ag₂ZnSnS₄'s bare levels, and so the dipole, are those of its partly filled plane, and may be far from a real surface's. So may the line-up, where the crystals hardly bond.", "The Fermi level has reached r²SCAN's own conduction band, whose carriers hold it back, so the barriers are less sure. The edges are read just behind the relaxed atoms.", "TaAs has few states at its Fermi level, which its faces, strain or doping can therefore move, and it's calculated without spin–orbit coupling.", "The joined cell has rearranged, moving an atom of S in Ag₂ZnSnS₄ by 2.0 Å, and another search could end elsewhere.", "The crystals have begun to react or mix, and the values include that. These atoms have lost at least half of their shortest bonds to their own crystal, and are bonded to the other: 1 Ag of Ag₂ZnSnS₄ (from S to Ta).", "Alone, the slab of TaAs has rearranged, moving an atom of Ta by 2.1 Å. Its bare levels are that slab's, and the work is measured against it.", "The new slab is one more start, and not a search of the face's reconstructions, and the second joined cell is one more placing. A lower joined cell would have a higher work, and could have another line-up and dipole. The comparison with measurements had each search's own bare slabs and joined cell, so it doesn't test a work that is found this way."], "why_null": "Values of electron_barrier_eV, hole_barrier_eV, work_of_separation_J_per_m2, shortest_distance_across_A, interface_dipole_eV and bonding that aren't known to be sound are left out."}, "run_times": ["structure search with the learned potential PET-MAD and D3 (104 atoms): 278 s on 16 vCPUs (AMD EPYC).", "r²SCAN+rVV10 potentials and edges of a bulk crystal in our DFT code (8 atoms): 5 s on 16 vCPUs (AMD EPYC).", "HSE06 band edges of a bulk crystal in our DFT code (8 atoms): 12 s on 16 vCPUs (AMD EPYC).", "r²SCAN+rVV10 relaxation of a slab in our DFT code, 3 runs (40 to 104 atoms): 33 to 272 s each on 16 vCPUs (Intel Xeon).", "r²SCAN+rVV10 single point of a slab in our DFT code (104 atoms): 479 s on 60 vCPUs (Intel Xeon).", "r²SCAN+rVV10 single point of a slab in our DFT code, 2 runs (40 to 64 atoms): 139 to 355 s each on 16 vCPUs (Intel Xeon).", "r²SCAN+rVV10 single point of a slab in our DFT code, 2 runs (104 atoms): 362 to 370 s each on 32 vCPUs (AMD EPYC, Intel Xeon).", "r²SCAN+rVV10 single point of a slab in our DFT code, 3 runs (40 to 64 atoms): 65 to 167 s each on 16 vCPUs (AMD EPYC, Intel Xeon).", "potentials and band edges of a bulk crystal in our DFT code, in r²SCAN+rVV10 (8 atoms): 7 s on 16 vCPUs (Intel Xeon).", "r²SCAN+rVV10 relaxation of a slab in our DFT code (40 atoms): 86 s on 8 vCPUs (Intel Xeon).", "search of a film's placings with the learned potential PET-MAD and D3 (104 atoms): 60 s on 16 vCPUs (Intel Xeon).", "r²SCAN+rVV10 relaxation of a slab in our DFT code (104 atoms): 125 s on 16 vCPUs (AMD EPYC).", "HSE06 band edges of Ag₂ZnSnS₄, at listed points and over the zone, in our DFT code (8 atoms): 12 s on 16 vCPUs (AMD EPYC)."]}